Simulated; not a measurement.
{"series": "Single impacts of Ne on fluorinated monoclinic HfO₂(-111), with 18.3 F per nm², along the normal, aimed at point 1 of an evenly scattered sequence", "what_changes": "the impact's energy", "about": "These values are gathered from the members' own records, and the series may have further members that aren't given here. A pair of members is compared in the methods that have both. The methods disagree on it if two put it in opposite orders, each by more than any stated margin, and it's otherwise too close to tell if one is within that margin. Signs are counted likewise. A percentage is null where the mean size is within the margin. Agreement between methods doesn't show that they're right.", "quantities": [{"quantity": "the projectile's greatest depth beneath the host's highest atom, in Å", "methods_and_checks": ["Each value is from one trajectory of a neutral atom into a slab at rest, by Born–Oppenheimer dynamics in VASP in the functional that is named. It hasn't been checked against measurements."], "members": [{"member": "25 eV", "r²SCAN": 2.4}, {"member": "50 eV", "r²SCAN": 2.74}]}, {"quantity": "the greatest kinetic energy of any of the slab's atoms, in eV", "methods_and_checks": ["Each value is from one trajectory of a neutral atom into a slab at rest, by Born–Oppenheimer dynamics in VASP in the functional that is named. It hasn't been checked against measurements."], "members": [{"member": "25 eV", "r²SCAN": 5.14}, {"member": "50 eV", "r²SCAN": 18.34}]}, {"quantity": "the potential energy at the step with the greatest force on the projectile, in eV", "methods_and_checks": ["Single points in VASP on structures from one r²SCAN trajectory for each member, counted from the slab at rest and the projectile far away. All the methods share those structures, and what an impact leaves is partly chance, so their agreement doesn't make a jump between members a trend. No such energy has been checked against a measurement."], "members": [{"member": "25 eV", "r²SCAN": 5.6, "r²SCAN+rVV10": 5.5, "PBEsol": 5.42, "RPBE": 6.13}, {"member": "50 eV", "r²SCAN": 23.06, "r²SCAN+rVV10": 22.87, "PBEsol": 21.95, "RPBE": 23.71}], "agreement": {"margin": 0.2, "all methods": {"on_each_member's_sign": {"agree": 2, "disagree": 0}, "on_each_pair's_order": {"agree": 1, "disagree": 0}}, "r²SCAN+rVV10 against r²SCAN": {"on_each_member's_sign": {"agree": 2, "disagree": 0}, "on_each_pair's_order": {"agree": 1, "disagree": 0}, "mean_difference": -0.145, "mean_absolute_difference_as_percent_of_the_mean_size": 1.0, "mean_absolute_difference_in_changes_between_members_as_percent_of_their_mean_size": 0.5}, "PBEsol against r²SCAN": {"on_each_member's_sign": {"agree": 2, "disagree": 0}, "on_each_pair's_order": {"agree": 1, "disagree": 0}, "mean_difference": -0.645, "mean_absolute_difference_as_percent_of_the_mean_size": 4.5, "mean_absolute_difference_in_changes_between_members_as_percent_of_their_mean_size": 5.3}, "RPBE against r²SCAN": {"on_each_member's_sign": {"agree": 2, "disagree": 0}, "on_each_pair's_order": {"agree": 1, "disagree": 0}, "mean_difference": 0.59, "mean_absolute_difference_as_percent_of_the_mean_size": 4.1, "mean_absolute_difference_in_changes_between_members_as_percent_of_their_mean_size": 0.7}}}, {"quantity": "the lasting energy of the relaxed slab and of all that left it, in eV", "methods_and_checks": ["Single points in VASP on structures from one r²SCAN trajectory for each member, counted from the slab at rest and the projectile far away. All the methods share those structures, and what an impact leaves is partly chance, so their agreement doesn't make a jump between members a trend. No such energy has been checked against a measurement. The periodic cells are small, which can change what leaves and the damage. Such cells were tested against much larger ones with Ar, on a learned potential. Where either cell lost an atom off its top, both lost as many in about 70%. The counts of broken bonds differed by 28% of their mean. Bonds are judged by distance."], "members": [{"member": "25 eV", "r²SCAN": 2.74, "r²SCAN+rVV10": 2.65, "PBEsol": 2.72, "RPBE": 3.14}, {"member": "50 eV", "r²SCAN": 1.4, "r²SCAN+rVV10": 1.59, "PBEsol": 1.31, "RPBE": 0.48}], "agreement": {"margin": 0.3, "all methods": {"on_each_member's_sign": {"agree": 2, "disagree": 0}, "on_each_pair's_order": {"agree": 1, "disagree": 0}}, "r²SCAN+rVV10 against r²SCAN": {"on_each_member's_sign": {"agree": 2, "disagree": 0}, "on_each_pair's_order": {"agree": 1, "disagree": 0}, "mean_difference": 0.05, "mean_absolute_difference_as_percent_of_the_mean_size": 6.8, "mean_absolute_difference_in_changes_between_members_as_percent_of_their_mean_size": 20.9}, "PBEsol against r²SCAN": {"on_each_member's_sign": {"agree": 2, "disagree": 0}, "on_each_pair's_order": {"agree": 1, "disagree": 0}, "mean_difference": -0.055, "mean_absolute_difference_as_percent_of_the_mean_size": 2.7, "mean_absolute_difference_in_changes_between_members_as_percent_of_their_mean_size": 5.2}, "RPBE against r²SCAN": {"on_each_member's_sign": {"agree": 2, "disagree": 0}, "on_each_pair's_order": {"agree": 1, "disagree": 0}, "mean_difference": -0.26, "mean_absolute_difference_as_percent_of_the_mean_size": 31.9, "mean_absolute_difference_in_changes_between_members_as_percent_of_their_mean_size": 98.5}}}]}